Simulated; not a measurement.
{"title": "C dissolved in orthorhombic MoN, between its sites and at its vacancies", "series": ["C in conducting nitrides, at vacancies", "C in conducting nitrides, between the sites", "Light impurities in orthorhombic MoN, at Mo vacancies", "Light impurities in orthorhombic MoN, at N vacancies", "Light impurities in orthorhombic MoN, between the sites"], "method": "Plane-wave PAW DFT in VASP 6.6.1, in a neutral periodic cell of the ideal crystal, of fixed size, with no spin–orbit coupling. The supercells have no spin, though PBEsol tested the guest's main structures for a moment. The learned potentials PET-OMat-S 1.0 and PET-MAD-S 1.6 proposed structures and shaped the optimiser's steps, and give none of the values. r²SCAN relaxed them with quicker settings: a coarse 2×2×2 k-mesh, a smearing of 0.2 eV, a cutoff of 400 eV, and softer PAW datasets, some with fewer semicore shells. Those also gave the guest's force constants, by central differences with the host held still. Its final energies are single points at 500 eV, with the recommended or harder datasets, on a 6×6×5 mesh in the coarse mesh's density (Harris's energy), extrapolated from a smearing of 0.1 eV to none. For those each structure was given any symmetry that it had within 0.1 Å, and stretched to those datasets' lattice, which was relaxed at 800 eV. r²SCAN+rVV10, PBEsol and RPBE gave single points at those structures on the coarse mesh, stretched to each one's own lattice (for r²SCAN+rVV10 only to first order, by the pressure), and take r²SCAN's correction for the mesh and its force constants. Each relaxed its own gases and elements.", "search": "Each potential relaxed the guest from starts all over the crystal and within 2.8 Å of each vacancy, and shook the lowest forms. Forms with a neighbour of another element in the vacancy, and the guest at that neighbour's site, were also sought. r²SCAN screened the unlike low ones by single points, and relaxed the likeliest. A lower form can be missed, and the guest meets no other defect or guest. Twenty random cases were searched again, harder and from another seed but with the same potentials. They gave no lower interstitial, and one trap that was 0.04 eV lower. ", "definitions": "A solution energy is that of putting one guest atom in the crystal, in the lowest form found, and is positive where that costs energy. It's static unless it has the zero-point energies, of the guest and the gas alone. At a vacancy the guest may take the empty site or lie beside it, and the removed atom joins its own pure element (body-centred cubic Mo; N₂ gas), so those energies are lower in a crystal that is poor in that element, and the sites are not for one equilibrium. A binding energy is that gained when an interstitial guest meets a vacancy that is already there. A solubility is the guests per host atom in equilibrium with 1 bar of each named gas, for an ideal gas and guests that don't meet. Above about −2 it only says how far the guest's activity must fall for the solution to be dilute, and any compound that the guest forms with the host would cap it. Values at a temperature count the guest's own harmonic vibrations and its equivalent places, but not the host's vibrations, expansion, melting or changes of phase, which can be worth a decade or two. A relaxation volume is the defect's swelling of the crystal at a fixed shape: the rise in the cell's pressure times its volume, over the bulk modulus for an even scaling of the perfect crystal. A free crystal's can differ much where the crystal is anisotropic or its atoms shift under pressure, and a small one even in sign. The strain energy is roughly what the even swelling would release, and hasn't been taken off.", "known_errors": "We found no sound measurement for this sort of guest and host, so these values are unchecked. In tests, a still finer mesh moved solution and binding energies by up to 0.07 eV (6%) in eight cases, harder datasets at 600 eV by up to 0.04 eV (1%) in six, and a self-consistent density moved five solution energies by up to 0.03 eV (1%). Seventeen metals' vacancies were within 3% of a second program's. The fine mesh's own correction can be 0.6 eV (20 to 60%), so the other methods, which borrow it, aren't wholly independent. The cell's size wasn't tested. Relaxation volumes come from the coarse mesh, and were up to 12% off for five interstitials, and probably about 20% for copper's vacancy, though one doubtful test gave 50%.", "host": {"name": "orthorhombic MoN", "structure": "MnP type, a distortion of the NiAs stacking, as a model of the hexagonal δ phase, which is unstable at 0 K in r²SCAN", "space_group": "Pnma (62)", "r²SCAN lattice constants, Å": [5.625, 2.857, 5.024], "r²SCAN bulk modulus, under a uniform stretch with no relaxation, GPa": 370, "supercell": "96 sites, about 10 Å or more from their images", "formation energy, eV per atom": {"r²SCAN": -0.5, "r²SCAN+rVV10": -0.58, "PBEsol": -0.61, "RPBE": -0.23}, "r²SCAN mean Bader charges, e": {"Mo": 1.46, "N": -1.46}}, "forms": {"as an interstitial": {"solution energy, eV": {"from diamond": {"static": {"r²SCAN": 3.29, "r²SCAN+rVV10": 3.38, "PBEsol": 3.52, "RPBE": 3.06}}, "from CH₄, leaving H₂": {"static": {"r²SCAN": 4.64, "r²SCAN+rVV10": 4.61, "PBEsol": 4.81, "RPBE": 4.51}, "with zero-point energies": {"r²SCAN": 4.09, "r²SCAN+rVV10": 4.05, "PBEsol": 4.27, "RPBE": 3.97}}}, "agreement": "r²SCAN, r²SCAN+rVV10, PBEsol and RPBE put the static solution energy from diamond from 3.06 to 3.52 eV, a spread of 14% of r²SCAN's value.", "log₁₀ of the solubility in this form": {"under CH₄ and H₂": {"100 °C": {"r²SCAN": -52.1, "r²SCAN+rVV10": -51.6, "PBEsol": -54.5, "RPBE": -50.5}, "400 °C": {"r²SCAN": -26.4, "r²SCAN+rVV10": -26.2, "PBEsol": -27.8, "RPBE": -25.6}, "800 °C": {"r²SCAN": -14.3, "r²SCAN+rVV10": -14.1, "PBEsol": -15.2, "RPBE": -13.8}}}, "r²SCAN's lowest form": {"form": "The guest is on a site of N, 0.07 Å from its centre. Site with no atom of its own within 0.7 Å: N (2.8 Å from the guest). An atom of N (3.0 Å from the guest) lies off the sites, or shares one. An atom of N (3.0 Å from the guest) lies off the sites, or shares one.", "guest's nearest atoms' distances, Å": {"Mo": [2.13, 2.14, 2.14, 2.15, 2.17, 2.18]}, "guest's Bader charge, e": -1.37, "guest's Bader volume, Å³": 9.2, "quanta of the guest's vibrations, meV": [67, 75, 86], "relaxation volume, Å³": 11.0, "strain energy of the fixed cell, eV": 0.14, "atoms around the guest (x y z from it, Å)": "Mo -1.53 -0.17 1.48; Mo 1.41 -0.22 1.60; Mo -1.46 1.37 -0.76; Mo 1.35 -1.38 -0.96; Mo 1.35 1.36 -1.01; Mo -1.46 -1.41 -0.80; N 0.00 2.85 -0.07; N 0.04 -2.86 -0.08; N -0.14 -1.42 2.51; N -0.12 -1.48 -2.51; N -0.11 1.39 -2.58; N 0.62 1.43 2.51; N -0.73 1.41 2.50; N 2.67 1.40 0.73; N 2.78 -1.50 0.76; N -2.82 -0.05 -1.73; N -2.93 1.40 0.75; N 2.87 -0.02 -1.70; N -3.00 -1.48 0.75; Mo -1.44 -2.82 1.47"}, "other low forms": [{"static energy over that form, eV": {"r²SCAN": 0.05, "r²SCAN+rVV10": 0.05, "PBEsol": 0.02, "RPBE": 0.03}, "in r²SCAN": {"form": "The guest is on a site of N, 0.07 Å from its centre. Site with no atom of its own within 0.7 Å: N (2.9 Å from the guest). An atom of N (2.9 Å from the guest) lies off the sites, or shares one. An atom of N (3.0 Å from the guest) lies off the sites, or shares one.", "guest's nearest atoms' distances, Å": {"Mo": [2.1, 2.14, 2.14, 2.14, 2.16, 2.2]}, "guest's Bader charge, e": -1.36, "guest's Bader volume, Å³": 9.1, "quanta of the guest's vibrations, meV": [67, 77, 88], "relaxation volume, Å³": 11.0, "strain energy of the fixed cell, eV": 0.14, "atoms around the guest (x y z from it, Å)": "Mo -1.45 1.37 0.66; Mo 1.42 -1.43 0.70; Mo 1.45 0.00 -1.58; Mo 1.50 1.40 0.61; Mo -1.37 -1.37 0.95; Mo -1.37 0.05 -1.72; N -0.02 2.85 0.06; N 0.12 -1.40 2.49; N 0.11 -1.41 -2.49; N -0.05 -2.87 0.03; N 0.13 1.40 -2.52; N -0.64 1.43 2.49; N 0.71 1.43 2.50; N -2.70 -1.43 -0.82; N 2.81 -0.02 1.64; N -2.84 1.42 -0.94; N -2.87 0.00 1.67; N 2.91 -1.45 -0.82; N 2.98 1.43 -0.89"}}, {"static energy over that form, eV": {"r²SCAN": 0.06, "r²SCAN+rVV10": 0.08, "PBEsol": 0.36, "RPBE": 0.24}, "in r²SCAN": {"form": "The guest is on a site of N, 0.52 Å from its centre. Site with no atom of its own within 0.7 Å: N (0.5 Å from the guest). An atom of N (1.3 Å from the guest) lies off the sites, or shares one.", "guest's nearest atoms' distances, Å": {"N": [1.32]}, "guest's Bader charge, e": -0.22, "guest's Bader volume, Å³": 7.0, "quanta of the guest's vibrations, meV": [59, 76, 139], "relaxation volume, Å³": 11.6, "strain energy of the fixed cell, eV": 0.16, "atoms around the guest (x y z from it, Å)": "N -1.32 0.01 0.04; Mo 1.09 -0.11 1.68; Mo 1.07 1.58 -0.70; Mo 1.06 -1.58 -0.71; Mo -1.91 -1.61 -0.98; Mo -1.92 1.61 -1.01; Mo -1.90 0.03 1.97; N 2.30 0.01 -1.67; N -0.52 2.83 0.07; N -0.52 -2.83 0.08; N -0.32 -1.46 -2.46; N -0.38 1.45 -2.48; N -0.32 1.40 2.53; N -0.39 -1.41 2.54; N 2.48 1.42 0.88; N 2.54 -1.45 0.84; Mo 1.00 -2.80 1.60; Mo 0.99 2.92 1.59"}}]}, "at the Mo vacancy": {"lone vacancy's formation energy, eV": {"r²SCAN": 0.98, "r²SCAN+rVV10": 1.16, "PBEsol": 1.38, "RPBE": 0.69}, "solution energy, with the making of the vacancy, eV": {"from diamond": {"static": {"r²SCAN": 3.52, "r²SCAN+rVV10": 3.7, "PBEsol": 4.06, "RPBE": 3.15}}, "from CH₄, leaving H₂": {"static": {"r²SCAN": 4.86, "r²SCAN+rVV10": 4.92, "PBEsol": 5.35, "RPBE": 4.59}, "with zero-point energies": {"r²SCAN": 4.33, "r²SCAN+rVV10": 4.38, "PBEsol": 4.83, "RPBE": 4.07}}}, "binding energy, eV": {"static": {"r²SCAN": 0.76, "r²SCAN+rVV10": 0.85, "PBEsol": 0.84, "RPBE": 0.6}, "with zero-point energies": {"r²SCAN": 0.74, "r²SCAN+rVV10": 0.83, "PBEsol": 0.83, "RPBE": 0.58}}, "agreement": "r²SCAN, r²SCAN+rVV10, PBEsol and RPBE put the static binding energy from 0.60 to 0.85 eV, a spread of 33% of r²SCAN's value.", "log₁₀ of the vacancies per host atom that would trap half of the guests": {"100 °C": {"r²SCAN": -9.9, "r²SCAN+rVV10": -11.2, "PBEsol": -11.0, "RPBE": -7.7}, "400 °C": {"r²SCAN": -5.4, "r²SCAN+rVV10": -6.1, "PBEsol": -6.0, "RPBE": -4.2}, "800 °C": {"r²SCAN": -3.2, "r²SCAN+rVV10": -3.7, "PBEsol": -3.6, "RPBE": -2.5}}, "in r²SCAN": {"form": "The guest is on a site of N, 0.14 Å from its centre. Site with no atom of its own within 0.7 Å: Mo (2.3 Å from the guest). An atom of N (1.3 Å from the guest) lies off the sites, or shares one.", "guest's nearest atoms' distances, Å": {"N": [1.31]}, "guest's Bader charge, e": -0.3, "guest's Bader volume, Å³": 7.6, "quanta of the guest's vibrations, meV": [53, 73, 135], "relaxation volume, Å³": 1.3, "strain energy of the fixed cell, eV": 0.0, "atoms around the guest (x y z from it, Å)": "N -1.02 0.00 -0.82; Mo 1.27 1.45 0.88; Mo 1.27 -1.45 0.88; Mo -1.57 -1.51 0.55; Mo -1.57 1.51 0.55; Mo 1.13 0.00 -2.04; N -0.22 -1.46 2.40; N -0.22 1.46 2.40; N -0.03 2.85 -0.17; N -0.03 -2.85 -0.17; N 2.57 -1.43 -0.98; N 2.57 1.43 -0.98; N -0.20 1.49 -2.72; N -0.20 -1.49 -2.72; N 2.74 0.00 1.57; N -2.86 0.00 1.53; Mo 1.25 0.00 3.10"}}, "at the N vacancy": {"lone vacancy's formation energy, eV": {"r²SCAN": 2.12, "r²SCAN+rVV10": 2.32, "PBEsol": 2.32, "RPBE": 1.45}, "solution energy, with the making of the vacancy, eV": {"from diamond": {"static": {"r²SCAN": 0.97, "r²SCAN+rVV10": 1.12, "PBEsol": 1.27, "RPBE": 0.46}}, "from CH₄, leaving H₂": {"static": {"r²SCAN": 2.31, "r²SCAN+rVV10": 2.34, "PBEsol": 2.56, "RPBE": 1.91}, "with zero-point energies": {"r²SCAN": 1.76, "r²SCAN+rVV10": 1.79, "PBEsol": 2.02, "RPBE": 1.37}}}, "binding energy, eV": {"static": {"r²SCAN": 4.45, "r²SCAN+rVV10": 4.59, "PBEsol": 4.57, "RPBE": 4.05}, "with zero-point energies": {"r²SCAN": 4.45, "r²SCAN+rVV10": 4.59, "PBEsol": 4.57, "RPBE": 4.05}}, "agreement": "r²SCAN, r²SCAN+rVV10, PBEsol and RPBE put the static binding energy from 4.05 to 4.59 eV, a spread of 12% of r²SCAN's value.", "log₁₀ of the vacancies per host atom that would trap half of the guests": {"100 °C": {"r²SCAN": -60.0, "r²SCAN+rVV10": -61.9, "PBEsol": -61.5, "RPBE": -54.5}, "400 °C": {"r²SCAN": -33.1, "r²SCAN+rVV10": -34.2, "PBEsol": -34.0, "RPBE": -30.1}, "800 °C": {"r²SCAN": -20.6, "r²SCAN+rVV10": -21.3, "PBEsol": -21.2, "RPBE": -18.8}}, "in r²SCAN": {"form": "The guest is on a site of N, 0.03 Å from its centre.", "guest's nearest atoms' distances, Å": {"Mo": [2.13, 2.15, 2.15, 2.15, 2.15, 2.18]}, "guest's Bader charge, e": -1.37, "guest's Bader volume, Å³": 9.2, "quanta of the guest's vibrations, meV": [71, 73, 86], "relaxation volume, Å³": 1.2, "strain energy of the fixed cell, eV": 0.0, "atoms around the guest (x y z from it, Å)": "Mo 1.48 0.00 1.53; Mo -1.32 -1.37 -0.99; Mo -1.32 1.37 -0.99; Mo 1.47 -1.40 -0.73; Mo 1.47 1.40 -0.73; Mo -1.32 0.00 1.74; N -0.01 2.87 -0.05; N -0.01 -2.87 -0.05; N 0.17 -1.41 2.50; N 0.17 1.41 2.50; N 0.16 1.43 -2.54; N 0.16 -1.43 -2.54; N -2.65 -1.43 0.80; N -2.65 1.43 0.80; N 2.81 0.00 -1.70; N -2.84 0.00 -1.70; N 2.97 -1.43 0.80; N 2.97 1.43 0.80"}}}, "run_times": ["a perfect crystal, relaxed in r²SCAN in VASP, 4 runs (1 to 8 atoms): 68 to 1,858 s each on 32 vCPUs (AMD EPYC).", "a perfect crystal, relaxed in PBEsol in VASP, 3 runs (1 to 8 atoms): 40 to 996 s each on 32 vCPUs (AMD EPYC).", "a perfect crystal, relaxed in RPBE in VASP, 3 runs (1 to 8 atoms): 35 to 1,323 s each on 32 vCPUs (AMD EPYC, Intel Xeon).", "a perfect crystal, relaxed in r²SCAN+rVV10 in VASP, 3 runs (1 to 8 atoms): 50 to 1,572 s each on 32 vCPUs (AMD EPYC).", "a reference gas, relaxed in r²SCAN in VASP, with its vibrations, 3 runs (2 to 5 atoms): 197 to 443 s each on 16 vCPUs (AMD EPYC).", "a reference gas, relaxed in PBEsol in VASP, with its vibrations, 3 runs (2 to 5 atoms): 131 to 223 s each on 16 vCPUs (AMD EPYC).", "a reference gas, relaxed in RPBE in VASP, with its vibrations, 3 runs (2 to 5 atoms): 90 to 269 s each on 16 vCPUs (AMD EPYC, Intel Xeon).", "a reference gas, relaxed in r²SCAN+rVV10 in VASP, with its vibrations, 3 runs (2 to 5 atoms): 550 to 2,214 s each on 16 vCPUs (AMD EPYC).", "single points in r²SCAN and r²SCAN+rVV10 in VASP, with Bader charges by critic2, and r²SCAN's levels on the fine mesh, 11 runs (95 to 97 atoms): 2,908 to 7,560 s each on 32 vCPUs (AMD EPYC, Intel Xeon).", "a PBEsol single point in VASP, on the coarse mesh, 11 runs (95 to 97 atoms): 404 to 599 s each on 16 vCPUs (AMD EPYC, Intel Xeon).", "a RPBE single point in VASP, on the coarse mesh, 11 runs (95 to 97 atoms): 516 to 1,158 s each on 16 vCPUs (AMD EPYC, Intel Xeon).", "a search for forms and paths with the learned potential PET-OMat-S 1.0, which only proposes structures (97 atoms): 3,358 s on 8 vCPUs (AMD EPYC).", "a search for forms and paths with the learned potential PET-MAD-S 1.6, which only proposes structures (97 atoms): 4,157 s on 8 vCPUs (AMD EPYC).", "the choice of the next runs, with any further paths from the learned potential PET-OMat-S 1.0, 12 runs: 2 to 592 s each on 4 vCPUs (AMD EPYC, Intel Xeon).", "a r²SCAN single point in VASP, to screen a proposed structure, 94 runs (95 to 97 atoms): 365 to 1,102 s each on 16 vCPUs (AMD EPYC, Intel Xeon).", "a r²SCAN relaxation in VASP, with the guest's force constants, 6 runs (96 to 97 atoms): 2,015 to 3,073 s each on 32 vCPUs (AMD EPYC, Intel Xeon).", "a r²SCAN search for a saddle in VASP, with the guest's force constants and a descent to its ends, 5 runs (97 atoms): 3,355 to 12,517 s each on 32 vCPUs (AMD EPYC, Intel Xeon).", "PBEsol single points in VASP, with and without spin, 4 runs (96 to 97 atoms): 954 to 1,522 s each on 16 vCPUs (AMD EPYC, Intel Xeon).", "a search for single sites' forms with the learned potential PET-MAD-S 1.6, which only proposes structures, 2 runs (95 atoms): 466 to 624 s each on 4 vCPUs (AMD EPYC).", "a search for single sites' forms with the learned potential PET-OMat-S 1.0, which only proposes structures, 2 runs (95 atoms): 341 to 469 s each on 4 vCPUs (AMD EPYC).", "a r²SCAN relaxation in VASP, 2 runs (95 atoms): 708 to 2,283 s each on 32 vCPUs (Intel Xeon).", "a search for the guest's forms at a vacancy with the learned potential PET-OMat-S 1.0, which only proposes structures, 4 runs (96 atoms): 131 to 245 s each on 8 vCPUs (AMD EPYC).", "a search for the guest's forms at a vacancy with the learned potential PET-MAD-S 1.6, which only proposes structures, 2 runs (96 atoms): 113 to 144 s each on 8 vCPUs (Intel Xeon)."]}